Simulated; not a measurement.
{"series": "Diffusion of Cu along the (11-21)[1-100] symmetric tilt boundary of metals", "what_changes": "the host", "about": "These values are gathered from the members' own records, and the series may have further members that aren't given here. A pair of members is compared in the methods that have both. The methods disagree on it if two put it in opposite orders, each by more than any stated margin, and it's otherwise too close to tell if one is within that margin. Signs are counted likewise. A percentage is null where the mean size is within the margin. Agreement between methods doesn't show that they're right.", "quantities": [{"quantity": "activation energy in the easiest direction, in eV", "methods_and_checks": [{"for": ["Co (hcp)"], "about": "Each activation energy counts from the lowest state in its own cell, so a boundary that binds the mover can have a higher one than the crystal and still carry more. H, B, C, N and O were made to travel only as interstitials. This sort missed its lab check, of activation energies in metals. Differences between guests in one metal were off by 0.41 eV, or 148% of their measured size. Differences between metals' self-diffusion were off by 0.50 eV, or 54% of their measured size. Most guests' measurements are of the triple product, which includes segregation, and were compared with the route's top over the guest in the perfect crystal. The median of three of our higher-energy boundaries stood for a polycrystal. Each was taken in its easiest direction, though a real polycrystal needs the harder ones too."}, {"for": ["Ru (hcp)"], "about": "r²SCAN forms and saddles in the DFT code, from a learned potential's search, with the other methods as single points on those structures, scaled to their own lattices. They're at 0 K, with one defect in a small periodic cell. Each activation energy counts from the lowest state in its own cell, so a boundary that binds the mover can have a higher one than the crystal and still carry more. H, B, C, N and O were made to travel only as interstitials. This sort missed its lab check, of activation energies in metals. Differences between guests in one metal were off by 0.41 eV, or 148% of their measured size. Differences between metals' self-diffusion were off by 0.50 eV, or 54% of their measured size. Most guests' measurements are of the triple product, which includes segregation, and were compared with the route's top over the guest in the perfect crystal. The median of three of our higher-energy boundaries stood for a polycrystal. Each was taken in its easiest direction, though a real polycrystal needs the harder ones too."}], "members": [{"member": "Co (hcp)"}, {"member": "Ru (hcp)", "r²SCAN": 3.19, "PBEsol": 3.43, "RPBE": 2.99}]}, {"quantity": "segregation energy of the lowest state, in eV (negative where it's bound)", "methods_and_checks": [{"for": ["Co (hcp)"], "about": "Each activation energy counts from the lowest state in its own cell, so a boundary that binds the mover can have a higher one than the crystal and still carry more. H, B, C, N and O were made to travel only as interstitials. This sort missed its lab check, of activation energies in metals. Differences between guests in one metal were off by 0.41 eV, or 148% of their measured size. Differences between metals' self-diffusion were off by 0.50 eV, or 54% of their measured size. Most guests' measurements are of the triple product, which includes segregation, and were compared with the route's top over the guest in the perfect crystal. The median of three of our higher-energy boundaries stood for a polycrystal. Each was taken in its easiest direction, though a real polycrystal needs the harder ones too."}, {"for": ["Ru (hcp)"], "about": "r²SCAN forms and saddles in the DFT code, from a learned potential's search, with the other methods as single points on those structures, scaled to their own lattices. They're at 0 K, with one defect in a small periodic cell. Each activation energy counts from the lowest state in its own cell, so a boundary that binds the mover can have a higher one than the crystal and still carry more. H, B, C, N and O were made to travel only as interstitials. This sort missed its lab check, of activation energies in metals. Differences between guests in one metal were off by 0.41 eV, or 148% of their measured size. Differences between metals' self-diffusion were off by 0.50 eV, or 54% of their measured size. Most guests' measurements are of the triple product, which includes segregation, and were compared with the route's top over the guest in the perfect crystal. The median of three of our higher-energy boundaries stood for a polycrystal. Each was taken in its easiest direction, though a real polycrystal needs the harder ones too."}], "members": [{"member": "Co (hcp)"}, {"member": "Ru (hcp)"}]}, {"quantity": "activation energy in the easiest direction less the perfect crystal's, in eV", "methods_and_checks": [{"for": ["Co (hcp)"], "about": "Each activation energy counts from the lowest state in its own cell, so a boundary that binds the mover can have a higher one than the crystal and still carry more. H, B, C, N and O were made to travel only as interstitials. This sort missed its lab check, of activation energies in metals. Differences between guests in one metal were off by 0.41 eV, or 148% of their measured size. Differences between metals' self-diffusion were off by 0.50 eV, or 54% of their measured size. Most guests' measurements are of the triple product, which includes segregation, and were compared with the route's top over the guest in the perfect crystal. The median of three of our higher-energy boundaries stood for a polycrystal. Each was taken in its easiest direction, though a real polycrystal needs the harder ones too."}, {"for": ["Ru (hcp)"], "about": "r²SCAN forms and saddles in the DFT code, from a learned potential's search, with the other methods as single points on those structures, scaled to their own lattices. They're at 0 K, with one defect in a small periodic cell. Each activation energy counts from the lowest state in its own cell, so a boundary that binds the mover can have a higher one than the crystal and still carry more. H, B, C, N and O were made to travel only as interstitials. This sort missed its lab check, of activation energies in metals. Differences between guests in one metal were off by 0.41 eV, or 148% of their measured size. Differences between metals' self-diffusion were off by 0.50 eV, or 54% of their measured size. Most guests' measurements are of the triple product, which includes segregation, and were compared with the route's top over the guest in the perfect crystal. The median of three of our higher-energy boundaries stood for a polycrystal. Each was taken in its easiest direction, though a real polycrystal needs the harder ones too."}], "members": [{"member": "Co (hcp)"}, {"member": "Ru (hcp)", "r²SCAN": -1.56, "PBEsol": -1.59, "RPBE": -1.45}]}, {"quantity": "activation energy of that mover's dilute flux in the easiest direction less the perfect crystal's, in eV (with the segregation energy counted)", "methods_and_checks": [{"for": ["Co (hcp)"], "about": "Each activation energy counts from the lowest state in its own cell, so a boundary that binds the mover can have a higher one than the crystal and still carry more. H, B, C, N and O were made to travel only as interstitials. This sort missed its lab check, of activation energies in metals. Differences between guests in one metal were off by 0.41 eV, or 148% of their measured size. Differences between metals' self-diffusion were off by 0.50 eV, or 54% of their measured size. Most guests' measurements are of the triple product, which includes segregation, and were compared with the route's top over the guest in the perfect crystal. The median of three of our higher-energy boundaries stood for a polycrystal. Each was taken in its easiest direction, though a real polycrystal needs the harder ones too."}, {"for": ["Ru (hcp)"], "about": "r²SCAN forms and saddles in the DFT code, from a learned potential's search, with the other methods as single points on those structures, scaled to their own lattices. They're at 0 K, with one defect in a small periodic cell. Each activation energy counts from the lowest state in its own cell, so a boundary that binds the mover can have a higher one than the crystal and still carry more. H, B, C, N and O were made to travel only as interstitials. This sort missed its lab check, of activation energies in metals. Differences between guests in one metal were off by 0.41 eV, or 148% of their measured size. Differences between metals' self-diffusion were off by 0.50 eV, or 54% of their measured size. Most guests' measurements are of the triple product, which includes segregation, and were compared with the route's top over the guest in the perfect crystal. The median of three of our higher-energy boundaries stood for a polycrystal. Each was taken in its easiest direction, though a real polycrystal needs the harder ones too."}], "members": [{"member": "Co (hcp)"}, {"member": "Ru (hcp)", "r²SCAN": -2.1, "PBEsol": -2.15, "RPBE": -1.94}]}]}